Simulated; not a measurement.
{"material": "Pm-3m HoTl(100) on Fm-3m KI(100)", "family": "metals on semiconductors and insulators", "design": {"substrate": "KI", "film": "HoTl", "fit": 1}, "method": "One abrupt interface between two stoichiometric slabs in vacuum, at 0 K, with the film strained to the substrate. Each crystal was relaxed beforehand in r²SCAN+rVV10 in VASP. The learned potential PET-MAD ranked its faces and endings, and with D3 chose the arrangement, and but for a ferromagnet set the film's thinning and inner displacements and each slab's far face, which DFT holds as they are. r²SCAN+rVV10 in our DFT code (PAW, 480 eV, dipole correction) relaxed up to 6 Å on each side of the interface, and the same atoms of each slab alone, for up to three pairs of endings. The values are those of the pair with the highest work of separation less what its two cuts cost in the potential. Band edges are those of the unstrained bulk crystals in HSE06, plus any spin–orbit shift from r²SCAN in VASP, lined up by the atoms' potentials in each slab's middle, and followed to the interface along any field there.", "check_against_measurements": {"summary": "The barriers were compared with published measurements on 249 pairs, whatever face was measured and with a pair's two barriers related by its measured gap, and were 0.45 eV off for electrons and 0.53 for holes (root mean square), with the largest misses on wide gaps. Their differences between two substrates under one metal beat predicting none, though for electrons only narrowly without the gaps of over 5 eV, but those between two metals on one substrate didn't: they were 0.44 eV off against 0.38, though 70% of those measured at 0.2 eV or more had the right sign. The works were compared with those of 62 pairs, mostly from liquid drops on ceramics or glass and then raised by 28% (the median by which the solid metals' calculated surface energies exceed their liquids' measured surface tensions), and were 0.76 J/m² too high on average, most of all on nitrides, SiC and diamond, and their differences were worse than predicting none (1.04 against 0.54 J/m²). The dipole is unchecked. Where two metals' barriers were calculated to differ by 0.65 eV or more, the measured difference was typically a third of that, so a ranking of metals is the calculation's, and may not hold in real contacts. The 25 electron barriers that were calculated at 0.6 eV or less, with 1.5 eV or more for holes, were 0.5 eV too low on average. About a fifth of the library was added after this comparison: most of its magnets, ordered alloys and semimetals, every crystal of over 24 atoms, and those with Pr, Nd or a noble gas. Eleven electron barriers with those metals, seven of them Cr's, were then 0.77 eV off, or 0.43 without Cr on BN, which was 2.2 eV too low. Three more were stopped unfinished.", "properties": {"electron barrier": {"bar": "missed, with an error in a change of substrate of 0.63 eV, against a bar of 0.40 and 1.31 for predicting no change", "least_change_taken_as_resolved": "0.65 eV"}, "hole barrier": {"bar": "missed, with an error in a change of substrate of 0.80 eV, against a bar of 0.40 and 1.71 for predicting no change", "least_change_taken_as_resolved": "0.8 eV"}}, "failed": {"a barrier's change between two metals on one substrate": "an error of 0.44 eV, against a bar of 0.40 and 0.38 for predicting no change", "work of separation": "an error in a change of 1.04 J/m², against a bar of 0.45 and 0.54 for predicting no change"}}, "warnings": ["The 4f electrons of Ho are held in the core, as for a trivalent atom.", "Nothing tests whether the two crystals would react, or whether this interface could be grown. Other faces, endings or oxygen contents can give very different values."], "caution": "Some of these results are doubtful; see the notes after them.", "substrate": {"formula": "KI", "space_group": "Fm-3m", "lattice_lengths_A": [7.013, 7.013, 7.013], "face": "(100)", "cells_in_the_ending": 1, "outer_planes_before_relaxing": "KI, KI at 3.5 Å", "hse06_gap_eV": 4.71, "spin_orbit_coupling_included": true, "bare_ionisation_energy_eV": 5.9, "bare_electron_affinity_eV": 1.19}, "film": {"formula": "HoTl", "space_group": "Pm-3m", "lattice_lengths_A": [3.731, 3.731, 3.731], "face": "(100)", "cells_in_the_ending": 1, "outer_planes_before_relaxing": "Ho, Tl at 1.9 Å", "bare_work_function_eV": 3.49}, "fit": "9 cells of HoTl(100) on 5 of KI(100), with [001] along [01-3], in 123.0 Å² and 132 atoms; the film is strained by −0.9% and −0.9% in the plane and +2.1% along its normal", "values": {"electron_barrier_eV": 0.28, "hole_barrier_eV": 4.43, "work_of_separation_J_per_m2": 0.37, "shortest_distance_across_A": 3.29, "interface_dipole_eV": 2.03}, "standard_errors": {}, "definitions": {"electron_barrier_eV": "The substrate's conduction edge less the Fermi level.", "hole_barrier_eV": "The Fermi level less the substrate's valence edge.", "work_of_separation_J_per_m2": "The energy to part the interface into two relaxed slabs, with the film still strained.", "shortest_distance_across_A": "The shortest distance between an atom of the substrate and one of the film.", "interface_dipole_eV": "How far joining raises the film's levels against the substrate's, from where a common vacuum level puts them."}, "search": ["the learned potential PET-MAD, with D3's dispersion, relaxed 32 placings of 2 pairs of endings, and has a work of separation of 0.43 J/m² for this one", "KI ends, before relaxing and in one cell of its face, in KI, KI at 3.5 Å", "HoTl ends, before relaxing and in one cell of its face, in Ho, Tl at 1.9 Å", "the potential has no spin, and was given Y in place of Ho"], "other_endings": ["in the same DFT with HoTl ending in Tl, Ho at 1.9 Å, which ranks 0.08 J/m² behind: electron barrier 2.25 eV, hole barrier 2.47 eV, dipole +0.63 eV and work of separation 0.28 J/m²"], "bonding": "shortest distance across 3.29 Å (Ho–I, the film's atom first); contacts within 1.17 times their covalent radii and 0.7 Å of both atoms' shortest: Ho–I 6.5 per nm² at 3.29–3.57 Å, Ho–K 6.5 per nm² at 3.82–4.19 Å", "structure": {"cell_A": [[4.959, 9.918, 0.0], [-9.918, 4.959, 0.0], [0.0, 0.0, 48.0]], "symbols": "K I K I K I K I K I K I K I K I K I K I K I K I K I K I K I K I K I K I K I K I K I K I K I K I K I K I K I K I K I K I Tl Ho Tl Ho Tl Ho Tl Ho Tl Ho Tl Ho Tl Ho Tl Ho Tl Ho Tl Ho Tl Ho Tl Ho Tl Ho Tl Ho Tl Ho Tl Ho Tl Ho Tl Ho Tl Ho Tl Ho Tl Ho Tl Ho Tl Ho Tl Ho Tl Ho Tl Ho Tl Ho Tl Ho Tl Ho Tl Ho Tl Ho Tl Ho Tl Ho Tl Ho Tl Ho Tl Ho", "substrate_atoms": 60, "positions_from_the_learned_potential_A": [[-2.48, 7.44, 6.9], [-4.96, 4.96, 6.86], [-4.95, 4.97, 10.37], [-2.48, 7.44, 10.39], [-2.48, 7.44, 13.88], [-4.96, 4.96, 13.88], [-4.96, 4.96, 17.39], [-2.48, 7.44, 17.39], [-2.5, 7.34, 20.8], [-4.98, 4.88, 20.94], [-5.04, 4.69, 24.28], [-2.75, 7.06, 24.98], [-2.48, 12.4, 6.9], [-4.96, 9.92, 6.86], [-4.95, 9.93, 10.37], [-2.48, 12.4, 10.39], [-2.48, 12.4, 13.88], [-4.96, 9.92, 13.88], [-4.96, 9.92, 17.39], [-2.48, 12.4, 17.39], [-2.48, 12.33, 20.78], [-4.93, 9.85, 20.93], [-4.86, 9.93, 24.28], [-2.47, 12.26, 25.15], [-7.44, 7.44, 6.9], [-9.92, 4.96, 6.86], [-9.91, 4.97, 10.37], [-7.44, 7.44, 10.39], [-7.44, 7.44, 13.88], [0.0, 0.0, 13.88], [0.0, 0.0, 17.39], [-7.44, 7.44, 17.39], [-7.41, 7.4, 20.81], [-4.9, 14.84, 21.06], [-9.85, 5.01, 24.49], [-7.13, 7.55, 24.96], [2.48, 7.44, 6.9], [0.0, 4.96, 6.86], [0.01, 4.97, 10.37], [2.48, 7.44, 10.39], [2.48, 7.44, 13.88], [0.0, 4.96, 13.88], [0.0, 4.96, 17.39], [2.48, 7.44, 17.39], [2.5, 7.41, 20.81], [-0.0, 4.89, 20.9], [0.01, 4.84, 24.24], [2.66, 7.37, 24.42], [-2.48, 2.48, 6.9], [0.0, 9.92, 6.86], [0.01, 9.93, 10.37], [-2.48, 2.48, 10.39], [-2.48, 2.48, 13.88], [0.0, 9.92, 13.88], [0.0, 9.92, 17.39], [-2.48, 2.48, 17.39], [-2.5, 2.37, 20.81], [-0.06, 9.82, 21.05], [-0.03, 9.63, 24.48], [-2.62, 2.31, 24.42], [-4.1, 4.81, 41.14], [-6.58, 3.99, 39.37], [-4.1, 4.82, 37.49], [-6.58, 3.99, 35.52], [-4.1, 4.82, 33.61], [-6.59, 4.04, 31.65], [-4.05, 4.8, 29.43], [-6.68, 3.99, 27.86], [-2.45, 8.12, 41.14], [-4.93, 7.3, 39.37], [-2.45, 8.13, 37.49], [-4.93, 7.3, 35.52], [-2.45, 8.12, 33.61], [-4.93, 7.29, 31.68], [-2.62, 8.07, 29.6], [-4.94, 7.29, 27.58], [-0.8, 11.43, 41.14], [-3.28, 10.6, 39.37], [-0.8, 11.43, 37.49], [-3.28, 10.6, 35.52], [-0.8, 11.43, 33.61], [-3.28, 10.55, 31.65], [-0.74, 11.61, 29.61], [-3.22, 10.6, 27.87], [-0.8, 3.16, 41.14], [-3.28, 2.34, 39.37], [-0.8, 3.17, 37.49], [-3.28, 2.34, 35.52], [-0.8, 3.16, 33.61], [-3.28, 2.4, 31.64], [-0.89, 3.33, 29.58], [-3.1, 2.2, 27.58], [0.86, 6.47, 41.14], [-1.63, 5.64, 39.37], [0.86, 6.47, 37.49], [-1.63, 5.64, 35.52], [0.85, 6.47, 33.61], [-1.64, 5.68, 31.66], [0.93, 6.3, 29.59], [-1.59, 5.81, 27.74], [2.51, 9.77, 41.14], [0.03, 8.95, 39.37], [2.51, 9.78, 37.49], [0.03, 8.95, 35.52], [2.51, 9.78, 33.61], [-0.04, 8.93, 31.73], [2.5, 9.77, 29.9], [0.06, 8.99, 28.37], [-7.41, 6.47, 41.14], [0.03, 0.68, 39.37], [-7.41, 6.47, 37.49], [0.03, 0.68, 35.52], [-7.41, 6.47, 33.61], [0.09, 0.71, 31.72], [-7.25, 6.53, 29.6], [-0.02, 0.65, 28.37], [-5.76, 9.77, 41.14], [1.68, 3.99, 39.37], [-5.75, 9.78, 37.49], [1.68, 3.99, 35.52], [-5.76, 9.78, 33.61], [1.68, 3.95, 31.66], [-5.83, 9.78, 29.44], [1.63, 3.82, 27.72], [-4.1, 13.08, 41.14], [3.33, 7.3, 39.37], [-4.1, 13.09, 37.49], [3.33, 7.3, 35.52], [-4.1, 13.08, 33.61], [3.33, 7.23, 31.64], [-4.18, 12.91, 29.62], [3.13, 7.42, 27.59]], "relaxed_positions_A": [[-2.48, 7.44, 6.9], [-4.96, 4.96, 6.86], [-4.95, 4.97, 10.37], [-2.48, 7.44, 10.39], [-2.48, 7.44, 13.88], [-4.96, 4.96, 13.88], [-4.96, 4.96, 17.39], [-2.48, 7.44, 17.39], [-2.5, 7.33, 20.99], [-5.0, 4.9, 20.87], [-5.03, 4.76, 24.32], [-2.69, 7.11, 24.9], [-2.48, 12.4, 6.9], [-4.96, 9.92, 6.86], [-4.95, 9.93, 10.37], [-2.48, 12.4, 10.39], [-2.48, 12.4, 13.88], [-4.96, 9.92, 13.88], [-4.96, 9.92, 17.39], [-2.48, 12.4, 17.39], [-2.48, 12.33, 20.97], [-4.91, 9.85, 20.87], [-4.87, 9.88, 24.32], [-2.47, 12.27, 24.95], [-7.44, 7.44, 6.9], [-9.92, 4.96, 6.86], [-9.91, 4.97, 10.37], [-7.44, 7.44, 10.39], [-7.44, 7.44, 13.88], [0.0, 0.0, 13.88], [0.0, 0.0, 17.39], [-7.44, 7.44, 17.39], [-7.41, 7.43, 20.99], [-4.9, 14.86, 20.92], [-9.91, 5.02, 24.47], [-7.22, 7.53, 24.88], [2.48, 7.44, 6.9], [0.0, 4.96, 6.86], [0.01, 4.97, 10.37], [2.48, 7.44, 10.39], [2.48, 7.44, 13.88], [0.0, 4.96, 13.88], [0.0, 4.96, 17.39], [2.48, 7.44, 17.39], [2.52, 7.4, 20.9], [0.0, 4.9, 20.88], [0.02, 4.85, 24.34], [2.7, 7.33, 24.34], [-2.48, 2.48, 6.9], [0.0, 9.92, 6.86], [0.01, 9.93, 10.37], [-2.48, 2.48, 10.39], [-2.48, 2.48, 13.88], [0.0, 9.92, 13.88], [0.0, 9.92, 17.39], [-2.48, 2.48, 17.39], [-2.51, 2.39, 20.9], [-0.05, 9.82, 20.92], [0.02, 9.63, 24.47], [-2.66, 2.36, 24.34], [-4.11, 4.82, 41.04], [-6.59, 3.99, 39.27], [-4.11, 4.82, 37.39], [-6.59, 3.99, 35.42], [-4.11, 4.82, 33.51], [-6.62, 4.03, 31.56], [-4.1, 4.78, 29.48], [-6.71, 3.98, 27.83], [-2.46, 8.12, 41.04], [-4.94, 7.3, 39.27], [-2.46, 8.13, 37.39], [-4.94, 7.3, 35.42], [-2.46, 8.13, 33.51], [-4.94, 7.3, 31.56], [-2.61, 8.1, 29.55], [-4.94, 7.3, 27.62], [-0.8, 11.43, 41.04], [-3.29, 10.61, 39.27], [-0.8, 11.44, 37.39], [-3.29, 10.61, 35.42], [-0.81, 11.43, 33.51], [-3.26, 10.57, 31.56], [-0.74, 11.58, 29.6], [-3.17, 10.63, 27.83], [-0.8, 3.17, 41.04], [-3.29, 2.34, 39.27], [-0.8, 3.17, 37.39], [-3.29, 2.34, 35.42], [-0.81, 3.17, 33.51], [-3.31, 2.37, 31.56], [-0.87, 3.26, 29.7], [-3.1, 2.15, 27.59], [0.85, 6.47, 41.04], [-1.63, 5.65, 39.27], [0.85, 6.48, 37.39], [-1.63, 5.65, 35.42], [0.85, 6.47, 33.51], [-1.67, 5.71, 31.58], [0.91, 6.39, 29.7], [-1.57, 5.72, 27.86], [2.5, 9.78, 41.04], [0.02, 8.95, 39.27], [2.5, 9.78, 37.39], [0.02, 8.95, 35.42], [2.5, 9.78, 33.51], [-0.06, 8.95, 31.63], [2.5, 9.78, 29.83], [0.03, 8.96, 28.23], [-7.42, 6.47, 41.04], [0.02, 0.69, 39.27], [-7.42, 6.48, 37.39], [0.02, 0.69, 35.42], [-7.42, 6.47, 33.51], [0.1, 0.7, 31.63], [-7.27, 6.51, 29.55], [0.01, 0.68, 28.24], [-5.76, 9.78, 41.04], [1.67, 3.99, 39.27], [-5.76, 9.78, 37.39], [1.67, 3.99, 35.42], [-5.77, 9.78, 33.51], [1.71, 3.93, 31.58], [-5.77, 9.82, 29.48], [1.61, 3.93, 27.85], [-4.11, 13.08, 41.04], [3.32, 7.3, 39.27], [-4.11, 13.09, 37.39], [3.33, 7.3, 35.42], [-4.11, 13.09, 33.51], [3.35, 7.27, 31.56], [-4.18, 12.94, 29.6], [3.14, 7.5, 27.59]], "largest_force_eV_per_A": 0.039}, "notes_on_the_results": {"known_limit": "Against measurements of liquid metals on crystals with a gap, this method's works of separation did worse than predicting no change. They are those of ideal, clean faces, and can be many times the measured ones, above all on diamond, SiC and nitrides. Where our DFT code holds a lanthanide's 4f shell in the core, it uses pslibrary's PAW files with an added f projector. That projector was set by agreement with VASP, so a repeat in VASP isn't wholly independent. Where a line on other endings gives only their values, their warnings weren't printed. Such an ending may have a field, charge in its bands, next to no gap or rearranged atoms, as about half of those in a test of junctions did. Our DFT code often warns that a k-mesh, which is shifted off Γ, lacks the crystal's symmetry. For 107 bulk crystals with that warning, the HSE06 gaps were within 0.1 eV of VASP's. Its effect on the slabs is untested."}, "run_times": ["structure search with the learned potential PET-MAD and D3 (132 atoms): 106 s on 16 vCPUs (AMD EPYC).", "r²SCAN+rVV10 potentials and edges of a bulk crystal in our DFT code (2 atoms): 4 s on 16 vCPUs (AMD EPYC).", "HSE06 band edges of a bulk crystal in our DFT code (2 atoms): 7 s on 16 vCPUs (AMD EPYC).", "r²SCAN+rVV10 relaxation of a slab in our DFT code, 5 runs (60 to 132 atoms): 41 to 698 s each on 16 vCPUs (AMD EPYC, Intel Xeon).", "r²SCAN+rVV10 single point of a slab in our DFT code, 2 runs (132 atoms): 537 to 756 s each on 60 vCPUs (AMD EPYC, Intel Xeon).", "r²SCAN+rVV10 single point of a slab in our DFT code, 3 runs (60 to 72 atoms): 176 to 270 s each on 16 vCPUs (AMD EPYC, Intel Xeon)."]}